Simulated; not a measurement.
{"material": "P4/mmm TiAl(001) on C2/m In₂Si₂O₇(110)", "family": "metals on semiconductors and insulators", "design": {"substrate": "In2Si2O7", "film": "TiAl", "fit": 1}, "method": "One abrupt interface between two stoichiometric slabs in vacuum, at 0 K, with the film strained to the substrate. Indices are on the axes of each space group's standard setting. Each crystal was relaxed beforehand in r²SCAN+rVV10 in VASP. The learned potential PET-MAD ranked its faces and endings, and with D3 chose the arrangement, and but for magnetic metals and some other magnets set the film's thinning and inner displacements and each slab's far face, which DFT holds as they are. r²SCAN+rVV10 in our DFT code (PAW, 480 eV, dipole correction) relaxed up to 6 Å on each side of the interface, and the same atoms of each slab alone, for up to three pairs of endings. The values are those of the pair with the highest work of separation less the cost of its two cuts, which is the potential's less what the bare slabs gain in DFT. Band edges are those of the unstrained bulk crystals in HSE06, plus any spin–orbit shift from r²SCAN in VASP, lined up by the atoms' potentials in each slab's middle, and followed to the interface along any field there.", "check_against_measurements": {"summary": "The barriers were compared with published measurements on 249 pairs, whatever face was measured and with a pair's two barriers related by its measured gap, and were 0.45 eV off for electrons and 0.53 for holes (root mean square), with the largest misses on wide gaps. Their differences between two substrates under one metal beat predicting none, though for electrons only narrowly without the gaps of over 5 eV, but those between two metals on one substrate didn't: they were 0.44 eV off against 0.38, though 70% of those measured at 0.2 eV or more had the right sign. The works were compared with those of 62 pairs, mostly from liquid drops on ceramics or glass and then raised by 28% (the median by which the solid metals' calculated surface energies exceed their liquids' measured surface tensions), and were 0.76 J/m² too high on average, most of all on nitrides, SiC and diamond, and their differences were worse than predicting none (1.04 against 0.54 J/m²). The dipole is unchecked. Where two metals' barriers were calculated to differ by 0.65 eV or more, the measured difference was typically a third of that, so a ranking of metals is the calculation's, and may not hold in real contacts. The 25 electron barriers that were calculated at 0.6 eV or less, with 1.5 eV or more for holes, were 0.5 eV too low on average. About a fifth of the library was added after this comparison: most of its magnets, ordered alloys and semimetals, every crystal of over 24 atoms, and those with Pr, Nd or a noble gas. Eleven electron barriers with those metals, seven of them Cr's, were then 0.77 eV off, or 0.43 without Cr on BN, which was 2.2 eV too low. Three more were stopped unfinished.", "properties": {"electron barrier": {"bar": "missed, with an error in a change of substrate of 0.63 eV, against a bar of 0.40 and 1.31 for predicting no change", "least_change_taken_as_resolved": "0.65 eV"}, "hole barrier": {"bar": "missed, with an error in a change of substrate of 0.80 eV, against a bar of 0.40 and 1.71 for predicting no change", "least_change_taken_as_resolved": "0.8 eV"}}, "failed": {"a barrier's change between two metals on one substrate": "an error of 0.44 eV, against a bar of 0.40 and 0.38 for predicting no change", "work of separation": "an error in a change of 1.04 J/m², against a bar of 0.45 and 0.54 for predicting no change"}}, "known_limit": "Against measurements of liquid metals on crystals with a gap, this method's works of separation did worse than predicting no change. They are those of ideal, clean faces, and can be many times the measured ones, above all on diamond, SiC and nitrides.", "warnings": ["Nothing tests how far the two crystals would react in time, or whether this interface could be grown. Other faces, endings or oxygen contents can give very different values."], "caution": "Some of these results are doubtful; see the notes after them.", "substrate": {"formula": "In2Si2O7", "space_group": "C2/m", "lattice_lengths_A": [6.643, 8.621, 4.704], "face": "(110)", "cells_in_the_ending": 1, "outer_planes_before_relaxing": "O₂, In at 0.4 Å, Si at 0.9 Å, O at 1.6 Å", "on_the_relaxed_bare_face": "each element's outermost atom lies at a depth of 0.0 Å for O, 0.7 Å for In and 0.9 Å for Si", "hse06_gap_eV": 4.78, "r2scan_rvv10_gap_without_spin_orbit_coupling_eV": 3.6, "spin_orbit_coupling_included": true, "bare_ionisation_energy_eV": 8.74, "bare_electron_affinity_eV": 3.97}, "film": {"formula": "TiAl", "space_group": "P4/mmm", "lattice_lengths_A": [2.806, 2.806, 4.061], "face": "(001)", "cells_in_the_ending": 1, "outer_planes_before_relaxing": "Ti, Al at 2.0 Å", "on_the_relaxed_bare_face": "each element's outermost atom lies at a depth of 0.0 Å for Ti and 2.0 Å for Al", "note": "The lattice lengths are the unstrained crystal's, and the bare levels the strained film's.", "bare_work_function_eV": 4.62}, "fit": "10 cells of TiAl(001) on 3 of In₂Si₂O₇(110), with [110] along [1-1-2], in 76.1 Å² and 192 atoms; the film is strained by +1.2% and −4.6% in the plane and +1.8% along its normal", "values": {"electron_barrier_eV": 0.06, "hole_barrier_eV": 4.72, "work_of_separation_J_per_m2": 3.27, "shortest_distance_across_A": 1.99, "interface_dipole_eV": 0.59}, "standard_errors": {"electron_barrier_eV": 0.2, "hole_barrier_eV": 0.2, "interface_dipole_eV": 0.2}, "definitions": {"electron_barrier_eV": "The substrate's conduction edge less the Fermi level.", "hole_barrier_eV": "The Fermi level less the substrate's valence edge.", "work_of_separation_J_per_m2": "The energy to part the interface into two relaxed slabs, with the film still strained.", "shortest_distance_across_A": "The shortest distance between an atom of the substrate and one of the film.", "interface_dipole_eV": "How far joining raises the film's levels against the substrate's, from where a common vacuum level puts them.", "standard_errors": "Rough allowances for tied endings, a field in a slab, charge in r²SCAN's bands or a semimetal's gap on the k-mesh. They aren't statistical, and leave out the method's own error."}, "search": ["the learned potential PET-MAD, with D3's dispersion, relaxed 32 placings of 2 pairs of endings, and has a work of separation of 3.33 J/m² for this one", "In₂Si₂O₇ ends, before relaxing and in one cell of its face, in O₂, In at 0.4 Å, Si at 0.9 Å, O at 1.6 Å", "TiAl ends, before relaxing and in one cell of its face, in Ti, Al at 2.0 Å"], "other_endings": ["in the same DFT with TiAl ending in Al, Ti at 2.0 Å, which ranks 0.89 J/m² behind: electron barrier 0.22 eV, hole barrier 4.56 eV, dipole +0.08 eV and work of separation 2.42 J/m², with a bare work function of 4.26 eV for TiAl and Al–O nearest across (its joined cell's furthest atom, of O, moved 1.28 Å; less sure, for charge in r²SCAN's own bands and a rearranged joined cell)"], "bonding": "shortest distance across 1.99 Å (Ti–O, the film's atom first); contacts within 1.17 times their covalent radii and 0.7 Å of both atoms' shortest: Ti–O 17.1 per nm² at 1.99–2.39 Å, Ti–In 3.9 per nm² at 2.66–2.83 Å", "structure": {"cell_A": [[-5.438, 5.392, 0.0], [-8.674, -5.392, 0.0], [0.0, 0.0, 44.8]], "symbols": "O O In Si O O O Si In O O O O In Si O O O Si In O O O O In Si O O O Si In O O O O In Si O O O Si In O O O O In Si O O O Si In O O O O In Si O O O Si In O O O O In Si O O O Si In O O O O In Si O O O Si In O O O O In Si O O O Si In O O O O In Si O O O Si In O O O O In Si O O O Si In O O O O In Si O O O Si In O O Al Ti Al Ti Al Ti Al Ti Al Ti Al Ti Al Ti Al Ti Al Ti Al Ti Al Ti Al Ti Al Ti Al Ti Al Ti Al Ti Al Ti Al Ti Al Ti Al Ti Al Ti Al Ti Al Ti Al Ti Al Ti Al Ti Al Ti Al Ti Al Ti Al Ti", "substrate_atoms": 132, "positions_from_the_learned_potential_A": [[-6.76, 0.38, 6.76], [-9.83, 2.64, 6.54], [-3.0, -1.39, 7.22], [-6.02, 1.64, 7.48], [-7.12, 2.64, 8.23], [-5.06, 1.06, 8.66], [-3.66, -1.13, 9.18], [-9.24, 0.08, 9.84], [-7.64, 2.99, 10.3], [-1.1, -0.57, 10.63], [-8.34, 1.05, 10.8], [-6.22, 2.23, 11.85], [-3.37, -1.48, 11.86], [-6.91, 0.28, 12.28], [-5.3, 3.25, 12.74], [-6.22, 4.39, 13.47], [-9.26, 2.39, 13.88], [-7.59, 0.4, 14.29], [-8.51, 1.54, 15.02], [-1.47, -0.88, 15.47], [-5.0, 0.87, 15.9], [-7.59, 2.55, 15.9], [-5.49, 3.73, 17.03], [-7.34, 0.02, 17.04], [-6.17, 1.77, 17.46], [-3.83, -0.64, 17.91], [-9.46, 0.49, 18.65], [-3.09, -1.5, 19.06], [-6.86, 1.9, 19.47], [-7.78, 3.03, 20.2], [-5.44, 0.62, 20.65], [-8.97, 2.37, 21.08], [-6.86, 4.05, 21.08], [-4.06, -0.1, 22.25], [-6.61, 1.52, 22.22], [-5.48, 3.3, 22.59], [-7.82, 0.95, 23.13], [-8.76, 2.14, 23.74], [-7.04, 0.32, 24.42], [-6.39, 3.5, 24.56], [-1.63, -0.68, 25.39], [-9.49, 2.35, 25.68], [-2.36, -1.08, 26.86], [-5.06, 0.29, 26.26], [-2.06, 0.38, 6.76], [-5.12, 2.64, 6.54], [-12.41, -1.39, 7.22], [-9.99, -3.75, 7.48], [-11.09, -2.75, 8.23], [-9.03, -4.34, 8.66], [-4.39, 4.26, 9.18], [-4.53, 0.08, 9.84], [-11.61, -2.4, 10.3], [-10.51, -0.57, 10.63], [-3.64, 1.05, 10.8], [-10.19, -3.16, 11.85], [-4.11, 3.91, 11.86], [-2.2, 0.28, 12.28], [-9.27, -2.14, 12.74], [-10.19, -1.01, 13.47], [-4.55, 2.39, 13.88], [-2.89, 0.4, 14.29], [-3.81, 1.54, 15.02], [-10.88, -0.88, 15.47], [-8.97, -4.52, 15.9], [-2.89, 2.55, 15.9], [-9.46, -1.66, 17.03], [-2.64, 0.02, 17.04], [-10.14, -3.62, 17.46], [-13.24, -0.64, 17.91], [-4.75, 0.49, 18.65], [-12.49, -1.5, 19.06], [-2.15, 1.9, 19.47], [-3.08, 3.03, 20.2], [-0.73, 0.62, 20.65], [-4.27, 2.37, 21.08], [-10.83, -1.34, 21.08], [-13.44, -0.14, 22.34], [-1.88, 1.45, 22.36], [-9.41, -2.13, 22.61], [-3.19, 0.93, 23.16], [-4.12, 2.13, 23.81], [-2.71, 0.09, 24.49], [-10.19, -2.01, 24.6], [-10.78, -0.74, 25.4], [-4.87, 2.46, 25.79], [-11.36, -1.15, 26.91], [-0.46, 0.24, 26.02], [-11.47, 0.38, 6.76], [-9.09, -2.76, 6.54], [-7.7, -1.39, 7.22], [-10.72, 1.64, 7.48], [-6.39, -2.75, 8.23], [-9.76, 1.06, 8.66], [-8.36, -1.13, 9.18], [-13.94, 0.08, 9.84], [-6.91, -2.4, 10.3], [-5.8, -0.57, 10.63], [-7.61, -4.34, 10.8], [-5.49, -3.16, 11.85], [-8.08, -1.48, 11.86], [-11.61, 0.28, 12.28], [-4.57, -2.14, 12.74], [-5.49, -1.01, 13.47], [-8.52, -3.0, 13.88], [-12.3, 0.4, 14.29], [-7.78, -3.86, 15.02], [-6.17, -0.88, 15.47], [-9.71, 0.87, 15.9], [-6.86, -2.84, 15.9], [-4.75, -1.66, 17.03], [-12.05, 0.02, 17.04], [-10.88, 1.77, 17.46], [-8.54, -0.64, 17.91], [-8.72, -4.9, 18.65], [-7.79, -1.5, 19.06], [-6.12, -3.49, 19.47], [-7.05, -2.36, 20.2], [-10.14, 0.62, 20.65], [-8.24, -3.02, 21.08], [-6.12, -1.34, 21.08], [-8.71, -0.16, 22.34], [-11.25, 1.42, 22.35], [-4.73, -2.09, 22.54], [-12.5, 0.86, 23.22], [-7.93, -3.29, 23.83], [-11.9, 0.04, 24.54], [-5.44, -1.78, 24.5], [-6.1, -0.59, 25.34], [-8.59, -3.07, 25.81], [-7.02, -1.09, 26.59], [-9.55, 0.19, 25.9], [-8.12, -0.95, 38.26], [-9.48, 0.4, 36.29], [-8.12, -0.95, 34.22], [-9.46, 0.41, 32.18], [-8.13, -0.92, 30.05], [-9.47, 0.49, 27.9], [-5.2, 1.75, 38.26], [-6.56, 3.1, 36.29], [-5.2, 1.75, 34.22], [-6.56, 3.09, 32.16], [-5.19, 1.71, 30.11], [-6.56, 3.16, 28.2], [-5.3, -0.95, 38.26], [-6.66, 0.4, 36.29], [-5.3, -0.95, 34.22], [-6.66, 0.39, 32.15], [-5.31, -0.94, 30.07], [-6.53, 0.38, 27.99], [-10.84, 1.75, 38.26], [-6.76, -2.29, 36.29], [-10.84, 1.75, 34.22], [-6.76, -2.29, 32.15], [-10.82, 1.74, 30.08], [-6.82, -2.34, 28.09], [-2.38, 1.75, 38.26], [-3.73, 3.1, 36.29], [-2.37, 1.75, 34.22], [-3.74, 3.09, 32.16], [-2.39, 1.72, 30.12], [-3.78, 3.07, 28.24], [-2.48, -0.95, 38.26], [-3.84, 0.4, 36.29], [-2.48, -0.95, 34.22], [-3.84, 0.39, 32.19], [-2.47, -0.91, 30.16], [-3.81, 0.4, 27.94], [-8.02, 1.75, 38.26], [-3.94, -2.29, 36.29], [-8.02, 1.75, 34.22], [-3.95, -2.3, 32.13], [-7.98, 1.72, 30.08], [-3.84, -2.26, 28.23], [-8.23, -3.64, 38.26], [-9.59, -2.29, 36.29], [-8.23, -3.64, 34.22], [-9.58, -2.29, 32.15], [-8.25, -3.64, 30.1], [-9.76, -2.24, 28.24], [-5.1, 4.45, 38.26], [-1.01, 0.4, 36.29], [-5.09, 4.45, 34.22], [-1.02, 0.41, 32.19], [-5.12, 4.47, 30.13], [-0.98, 0.45, 27.98], [-10.95, -0.95, 38.26], [-12.3, 0.4, 36.29], [-10.94, -0.95, 34.22], [-12.3, 0.42, 32.15], [-10.94, -0.92, 30.19], [-12.28, 0.3, 28.17]], "relaxed_positions_A": [[-6.76, 0.38, 6.76], [-9.83, 2.64, 6.54], [-3.0, -1.39, 7.22], [-6.02, 1.64, 7.48], [-7.12, 2.64, 8.23], [-5.06, 1.06, 8.66], [-3.66, -1.13, 9.18], [-9.24, 0.08, 9.84], [-7.64, 2.99, 10.3], [-1.1, -0.57, 10.63], [-8.34, 1.05, 10.8], [-6.22, 2.23, 11.85], [-3.37, -1.48, 11.86], [-6.91, 0.28, 12.28], [-5.3, 3.25, 12.74], [-6.22, 4.39, 13.47], [-9.26, 2.39, 13.88], [-7.59, 0.4, 14.29], [-8.51, 1.54, 15.02], [-1.47, -0.88, 15.47], [-5.0, 0.87, 15.9], [-7.59, 2.55, 15.9], [-5.49, 3.73, 17.03], [-7.34, 0.02, 17.04], [-6.17, 1.77, 17.46], [-3.83, -0.64, 17.91], [-9.46, 0.49, 18.65], [-3.09, -1.5, 19.06], [-6.86, 1.9, 19.47], [-7.78, 3.03, 20.2], [-5.44, 0.62, 20.65], [-8.97, 2.37, 21.08], [-6.86, 4.05, 21.08], [-4.03, -0.11, 22.21], [-6.62, 1.53, 22.18], [-5.48, 3.29, 22.62], [-7.82, 0.95, 23.12], [-8.76, 2.13, 23.73], [-7.03, 0.3, 24.38], [-6.36, 3.47, 24.58], [-1.6, -0.69, 25.4], [-9.46, 2.36, 25.71], [-2.33, -1.02, 26.88], [-5.09, 0.31, 26.26], [-2.06, 0.38, 6.76], [-5.12, 2.64, 6.54], [-12.41, -1.39, 7.22], [-9.99, -3.75, 7.48], [-11.09, -2.75, 8.23], [-9.03, -4.34, 8.66], [-4.39, 4.26, 9.18], [-4.53, 0.08, 9.84], [-11.61, -2.4, 10.3], [-10.51, -0.57, 10.63], [-3.64, 1.05, 10.8], [-10.19, -3.16, 11.85], [-4.11, 3.91, 11.86], [-2.2, 0.28, 12.28], [-9.27, -2.14, 12.74], [-10.19, -1.01, 13.47], [-4.55, 2.39, 13.88], [-2.89, 0.4, 14.29], [-3.81, 1.54, 15.02], [-10.88, -0.88, 15.47], [-8.97, -4.52, 15.9], [-2.89, 2.55, 15.9], [-9.46, -1.66, 17.03], [-2.64, 0.02, 17.04], [-10.14, -3.62, 17.46], [-13.24, -0.64, 17.91], [-4.75, 0.49, 18.65], [-12.49, -1.5, 19.06], [-2.15, 1.9, 19.47], [-3.08, 3.03, 20.2], [-0.73, 0.62, 20.65], [-4.27, 2.37, 21.08], [-10.83, -1.34, 21.08], [-13.43, -0.15, 22.3], [-1.87, 1.45, 22.33], [-9.4, -2.13, 22.64], [-3.17, 0.91, 23.15], [-4.1, 2.1, 23.78], [-2.68, 0.04, 24.44], [-10.17, -2.02, 24.6], [-10.75, -0.73, 25.4], [-4.75, 2.47, 25.81], [-11.35, -1.12, 26.89], [-0.43, 0.25, 25.99], [-11.47, 0.38, 6.76], [-9.09, -2.76, 6.54], [-7.7, -1.39, 7.22], [-10.72, 1.64, 7.48], [-6.39, -2.75, 8.23], [-9.76, 1.06, 8.66], [-8.36, -1.13, 9.18], [-13.94, 0.08, 9.84], [-6.91, -2.4, 10.3], [-5.8, -0.57, 10.63], [-7.61, -4.34, 10.8], [-5.49, -3.16, 11.85], [-8.08, -1.48, 11.86], [-11.61, 0.28, 12.28], [-4.57, -2.14, 12.74], [-5.49, -1.01, 13.47], [-8.52, -3.0, 13.88], [-12.3, 0.4, 14.29], [-7.78, -3.86, 15.02], [-6.17, -0.88, 15.47], [-9.71, 0.87, 15.9], [-6.86, -2.84, 15.9], [-4.75, -1.66, 17.03], [-12.05, 0.02, 17.04], [-10.88, 1.77, 17.46], [-8.54, -0.64, 17.91], [-8.72, -4.9, 18.65], [-7.79, -1.5, 19.06], [-6.12, -3.49, 19.47], [-7.05, -2.36, 20.2], [-10.14, 0.62, 20.65], [-8.24, -3.02, 21.08], [-6.12, -1.34, 21.08], [-8.71, -0.15, 22.3], [-11.26, 1.43, 22.3], [-4.72, -2.09, 22.57], [-12.49, 0.85, 23.2], [-7.92, -3.3, 23.81], [-11.87, 0.01, 24.48], [-5.44, -1.77, 24.5], [-6.12, -0.58, 25.35], [-8.53, -3.08, 25.83], [-7.06, -1.07, 26.58], [-9.52, 0.2, 25.87], [-8.11, -0.95, 38.3], [-9.47, 0.4, 36.33], [-8.11, -0.95, 34.26], [-9.45, 0.4, 32.22], [-8.11, -0.94, 30.09], [-9.4, 0.47, 27.92], [-5.19, 1.75, 38.3], [-6.54, 3.1, 36.33], [-5.18, 1.75, 34.26], [-6.54, 3.08, 32.21], [-5.18, 1.7, 30.14], [-6.56, 3.13, 28.23], [-5.29, -0.95, 38.3], [-6.65, 0.4, 36.33], [-5.29, -0.95, 34.26], [-6.64, 0.39, 32.2], [-5.3, -0.95, 30.11], [-6.51, 0.38, 28.03], [-10.83, 1.75, 38.3], [-6.75, -2.3, 36.33], [-10.83, 1.75, 34.26], [-6.75, -2.29, 32.21], [-10.82, 1.74, 30.11], [-6.8, -2.32, 28.1], [-2.36, 1.75, 38.3], [-3.72, 3.1, 36.33], [-2.36, 1.75, 34.26], [-3.73, 3.09, 32.21], [-2.36, 1.72, 30.15], [-3.76, 3.07, 28.27], [-2.47, -0.95, 38.3], [-3.83, 0.4, 36.33], [-2.47, -0.95, 34.26], [-3.83, 0.39, 32.23], [-2.46, -0.91, 30.18], [-3.8, 0.38, 27.98], [-8.01, 1.75, 38.3], [-3.93, -2.3, 36.33], [-8.01, 1.75, 34.26], [-3.94, -2.3, 32.18], [-7.96, 1.72, 30.12], [-3.84, -2.26, 28.25], [-8.22, -3.64, 38.3], [-9.57, -2.3, 36.33], [-8.21, -3.65, 34.26], [-9.56, -2.3, 32.18], [-8.23, -3.65, 30.11], [-9.75, -2.23, 28.24], [-5.08, 4.44, 38.3], [-1.0, 0.4, 36.33], [-5.08, 4.44, 34.26], [-1.01, 0.4, 32.22], [-5.11, 4.46, 30.16], [-0.95, 0.41, 28.0], [-10.94, -0.95, 38.3], [-12.29, 0.4, 36.33], [-10.93, -0.95, 34.26], [-12.29, 0.42, 32.17], [-10.94, -0.93, 30.21], [-12.25, 0.3, 28.16]], "largest_force_eV_per_A": 0.033}, "notes_on_the_results": {"warnings": ["The Fermi level has reached r²SCAN's own conduction band, whose carriers hold it back, so the barriers are less sure. The edges are read just behind the relaxed atoms."]}, "run_times": ["structure search with the learned potential PET-MAD and D3 (192 atoms): 444 s on 16 vCPUs (Intel Xeon).", "r²SCAN+rVV10 potentials and edges of a bulk crystal in our DFT code (11 atoms): 7 s on 16 vCPUs (AMD EPYC).", "HSE06 band edges of a bulk crystal in our DFT code (11 atoms): 8 s on 16 vCPUs (AMD EPYC).", "r²SCAN+rVV10 relaxation of a slab in our DFT code, 5 runs (60 to 192 atoms): 25 to 522 s each on 16 vCPUs (AMD EPYC, Intel Xeon).", "r²SCAN+rVV10 single point of a slab in our DFT code, 5 runs (60 to 192 atoms): 34 to 416 s each on 16 vCPUs (AMD EPYC, Intel Xeon)."]}